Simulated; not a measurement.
{"title": "Ordered monolayers of R–COOH (R = octadecyl) on bare WC(0001), ending in W", "method": "Plane-wave PAW DFT in VASP 6.6.1, at 0 K with no vibrations. rev-vdW-DF2 relaxed the structures, and r²SCAN+rVV10, optB88-vdW and BEEF-vdW are single points on those. The three vdW-DFs use VASP's recommended PAW datasets at 500 eV, and r²SCAN+rVV10 harder ones at 600 eV. The single points have real-space projectors, a dipole correction and on a metal a finer mesh of k-points than the relaxations. Smearing is Gaussian, of 0.15 eV on a metal and otherwise 0.03, and energies are extrapolated to none. At each density, rigid molecules with extended chains were packed from random starts, the learned potential PET-MAD-S with D3 relaxed and varied the best of those, and DFT relaxed the lowest few. The free molecule is the lowest of up to four conformers, with its chain extended. A second search on the potential began from the lowest arrangements of the heads and their protons that it had found with ethyl tails.", "known_errors": "This kind of calculation missed our marks against measured monolayers, each of which was compared at its measured density, or else at the one with the lowest energy per molecule. For 33 layers the change of work function was off by 0.5 to 0.6 eV (69 to 87%, by the functional), mostly too negative, which is about as poor as guessing one value. Only 8 of those were measured from a clean face, and there rev-vdW-DF2 was off by 0.4 eV (56%). The tilts of 22 were off by 23° (109%), mostly too large. The thicknesses of 13 were off by 18%, and the densities of 18 by 19%, both mostly too small. The energies are unchecked. A second, harder search of 55 random layers found a packing over 0.1 eV lower for 3 of them, by up to 0.3 eV (16%). It moved their changes of work function, which depend strongly on the packing, by about 0.14 eV (12%) on average, and by up to 1.6 eV. Finer k-points moved 16 layers' energies by at most 0.02 eV (0.3% on average). The layer is a perfect crystal with at most three molecules in its cell, on a flat face. So small a cell can space the heads unevenly, which overstates a layer's crowding. A real layer has disordered chains, domains and pinholes, and may rebuild the face, as thiolates do on Cu, Ag and Au by binding adatoms. The search started from the stated form of the head, with acidic protons free to move, so another form may be lower. No barrier to forming the layer, or to its falling apart, was calculated. The energies leave out the entropy that a gas loses on binding, and any solvent, so they don't by themselves say which density forms. ", "face": {"name": "bare WC(0001), ending in W", "made": "The slab was cut from the bulk crystal, with 7 atomic layers, and W outermost on both sides. The lowest 3 are held at the bulk's places. It keeps the lattice constants of r²SCAN+rVV10, and was relaxed again in each layer's own cell."}, "molecule": {"formula": "C₁₉H₃₈O₂", "smiles": "OC(=O)CCCCCCCCCCCCCCCCCC", "R": "octadecyl"}, "equation": "R–COOH → RCOO* + ½ H₂", "notation": "* marks what is on the face, and a negative energy is downhill from the clean face and the gas. A tilt is from the face's normal, and the thickness runs from the clean face's highest atom to each molecule's highest, both other than H, and is averaged over the cell's molecules. The change of work function is that of the vacuum level over the face, against that under the slab.", "layers": [{"molecules_per_nm²": 5.47, "area_per_molecule_Å²": 18.3, "molecules_in_the_cell": 2, "k_points": "6×9", "energy_of_the_equation_per_molecule_eV": {"rev-vdW-DF2": -3.54, "r²SCAN+rVV10": -3.6, "optB88-vdW": -4.23, "BEEF-vdW": -2.35}, "energy_per_area_in_rev-vdW-DF2_eV_per_nm²": -19.3, "change_of_work_function_eV": {"rev-vdW-DF2": -1.22, "r²SCAN+rVV10": -1.38, "optB88-vdW": -1.14, "BEEF-vdW": -1.11}, "work_function_of_the_clean_slab_eV": {"rev-vdW-DF2": 5.15, "r²SCAN+rVV10": 5.15, "optB88-vdW": 5.08, "BEEF-vdW": 5.09}, "tilt_of_each_tail_degrees": [28, 27], "thickness_Å": 22.6, "gauche_bonds_within_the_cell's_tails": 0, "each_molecule's_bonds_to_the_face_Å": ["O–W 2.03, O–W 2.04, C–W 2.45, C–W 2.47, C–W 2.58", "O–W 2.10, O–W 2.10"], "packings_relaxed_with_the_potential": 239, "DFT's_other_packings_above_it_eV_per_molecule": [0.02, 0.03], "notes_on_the_results": {"doubts": ["A carboxylate has bent over, and binds through its carbon too, with two single C–O bonds. Its dipole is unlike the upright form's."]}}, {"molecules_per_nm²": 4.55, "area_per_molecule_Å²": 22.0, "molecules_in_the_cell": 1, "k_points": "9×9", "energy_of_the_equation_per_molecule_eV": {"rev-vdW-DF2": -3.5, "r²SCAN+rVV10": -3.54, "optB88-vdW": -4.12, "BEEF-vdW": -2.46}, "energy_per_area_in_rev-vdW-DF2_eV_per_nm²": -15.9, "change_of_work_function_eV": {"rev-vdW-DF2": -0.61, "r²SCAN+rVV10": -0.73, "optB88-vdW": -0.52, "BEEF-vdW": -0.49}, "work_function_of_the_clean_slab_eV": {"rev-vdW-DF2": 5.14, "r²SCAN+rVV10": 5.15, "optB88-vdW": 5.07, "BEEF-vdW": 5.09}, "tilt_of_each_tail_degrees": [38], "thickness_Å": 20.1, "gauche_bonds_within_the_cell's_tails": 0, "each_molecule's_bonds_to_the_face_Å": ["O–W 2.01, O–W 2.02, C–W 2.42, C–W 2.49, C–W 2.55"], "packings_relaxed_with_the_potential": 221, "DFT's_other_packings_above_it_eV_per_molecule": [0.18], "notes_on_the_results": {"doubts": ["A carboxylate has bent over, and binds through its carbon too, with two single C–O bonds. Its dipole is unlike the upright form's."]}}, {"molecules_per_nm²": 3.9, "area_per_molecule_Å²": 25.6, "molecules_in_the_cell": 2, "k_points": "4×8", "energy_of_the_equation_per_molecule_eV": {"rev-vdW-DF2": -3.43, "r²SCAN+rVV10": -3.43, "optB88-vdW": -4.07, "BEEF-vdW": -2.74}, "energy_per_area_in_rev-vdW-DF2_eV_per_nm²": -13.4, "change_of_work_function_eV": {"rev-vdW-DF2": -1.37, "r²SCAN+rVV10": -1.55, "optB88-vdW": -1.31, "BEEF-vdW": -1.26}, "work_function_of_the_clean_slab_eV": {"rev-vdW-DF2": 5.18, "r²SCAN+rVV10": 5.15, "optB88-vdW": 5.1, "BEEF-vdW": 5.11}, "tilt_of_each_tail_degrees": [46, 43], "thickness_Å": 18.6, "gauche_bonds_within_the_cell's_tails": 0, "each_molecule's_bonds_to_the_face_Å": ["O–W 2.05, O–W 2.12", "O–W 2.01, O–W 2.03, C–W 2.42, C–W 2.48, C–W 2.59"], "packings_relaxed_with_the_potential": 236, "DFT's_other_packings_above_it_eV_per_molecule": [0.06, 0.11, 0.17], "notes_on_the_results": {"doubts": ["A carboxylate has bent over, and binds through its carbon too, with two single C–O bonds. Its dipole is unlike the upright form's."]}}], "between_the_densities": {"molecules_per_nm²_with_the_lowest_energy_per_molecule": {"rev-vdW-DF2": 5.47, "r²SCAN+rVV10": 5.47, "optB88-vdW": 5.47, "BEEF-vdW": 3.9}, "one_density_is_within_0.05_eV_of_the_lowest_in_every_method": false, "energy_of_each_added_molecule_eV": {"from 3.90 to 4.55 per nm²": {"rev-vdW-DF2": -3.9, "r²SCAN+rVV10": -4.2, "optB88-vdW": -4.4, "BEEF-vdW": -0.8}, "from 4.55 to 5.47 per nm²": {"rev-vdW-DF2": -3.7, "r²SCAN+rVV10": -3.9, "optB88-vdW": -4.8, "BEEF-vdW": -1.8}}, "note": "An added molecule's energy is a small difference between two layers, which magnifies their errors several times."}, "structure_of_one_layer": {"molecules_per_nm²": 4.55, "cell_Å": [[-2.518, -4.361, 0.0], [2.518, -4.361, 0.0], [0.0, 0.0, 54.0]], "atoms_Å": ["W 0.00 -5.81 1.00 held", "C -0.84 -1.45 2.42 held", "W 0.00 -5.81 3.83 held", "C -0.84 -1.45 5.26", "W 0.00 -5.82 6.68", "C -0.84 -1.45 8.12", "W -0.00 -5.81 9.53", "W 0.00 -2.91 1.00 held", "C 1.68 -2.91 2.42 held", "W 0.00 -2.91 3.83 held", "C 1.68 -2.91 5.26", "W 0.00 -2.90 6.68", "C 1.69 -2.91 8.12", "W -0.00 -2.91 9.50", "W 0.00 0.00 1.00 held", "C -0.84 -4.36 2.42 held", "W 0.00 0.00 3.83 held", "C -0.84 -4.36 5.26", "W -0.01 0.00 6.68", "C -0.84 -4.36 8.13", "W 0.00 0.01 9.54", "O -0.24 -5.57 11.52", "C -0.92 -4.38 11.36", "O -2.28 -4.45 11.55", "C -0.26 -3.19 12.05", "C 0.29 -3.62 13.43", "C 1.01 -2.51 14.19", "C 1.53 -2.99 15.55", "C 2.43 -1.97 16.24", "C 2.97 -2.45 17.59", "C 3.92 -1.45 18.25", "C 4.46 -1.93 19.60", "C 5.42 -0.95 20.25", "C 5.97 -1.43 21.59", "C 6.94 -0.44 22.25", "C 7.49 -0.92 23.59", "C 8.45 0.07 24.24", "C 8.99 -0.41 25.59", "C 9.95 0.59 26.24", "C 10.48 0.14 27.60", "C 11.43 1.15 28.24", "C 11.96 0.72 29.61", "H -0.99 -2.38 12.17", "H 0.66 -2.80 11.51", "H 0.97 -4.47 13.29", "H -0.58 -3.98 14.02", "H 0.35 -1.64 14.32", "H 1.86 -2.16 13.58", "H 0.68 -3.25 16.21", "H 2.10 -3.93 15.40", "H 1.87 -1.02 16.38", "H 3.28 -1.72 15.57", "H 3.50 -3.41 17.45", "H 2.12 -2.67 18.27", "H 4.76 -1.24 17.57", "H 3.39 -0.49 18.39", "H 3.62 -2.14 20.28", "H 4.98 -2.91 19.45", "H 6.27 -0.74 19.56", "H 4.91 0.03 20.39", "H 6.49 -2.40 21.45", "H 5.13 -1.64 22.28", "H 7.78 -0.23 21.56", "H 6.42 0.53 22.39", "H 8.00 -1.89 23.45", "H 6.65 -1.13 24.28", "H 9.29 0.27 23.55", "H 7.93 1.04 24.38", "H 9.51 -1.38 25.45", "H 8.15 -0.61 26.28", "H 10.80 0.79 25.56", "H 9.43 1.56 26.36", "H 9.64 -0.05 28.29", "H 11.01 -0.83 27.49", "H 12.28 1.34 27.56", "H 10.91 2.12 28.34", "H 12.65 1.46 30.03", "H 12.50 -0.24 29.54", "H 11.13 0.57 30.32"]}, "run_times": ["rev-vdW-DF2 relaxation of a molecule in VASP, with the learned potential PET-MAD-S choosing the steps, 2 runs (59 atoms): 527 to 528 s each on 32 vCPUs (AMD EPYC).", "single points of a molecule in VASP, in rev-vdW-DF2, optB88-vdW, BEEF-vdW (59 atoms): 360 s on 32 vCPUs (Intel Xeon).", "single points of a molecule in VASP, in r²SCAN+rVV10 (59 atoms): 431 s on 32 vCPUs (AMD EPYC).", "rev-vdW-DF2 relaxation of a molecule in VASP, with the learned potential PET-MAD-S choosing the steps (2 atoms): 160 s on 8 vCPUs (AMD EPYC).", "single points of a molecule in VASP, in rev-vdW-DF2, optB88-vdW, BEEF-vdW (2 atoms): 206 s on 8 vCPUs (AMD EPYC).", "single points of a molecule in VASP, in r²SCAN+rVV10 (2 atoms): 183 s on 8 vCPUs (AMD EPYC).", "search over packings with the learned potential PET-MAD-S and D3, 12 runs (55 to 165 atoms): 273 to 1,682 s each on 32 vCPUs (AMD EPYC, Intel Xeon).", "rev-vdW-DF2 relaxation in VASP, with the learned potential PET-MAD-S choosing the steps, 9 runs (79 to 165 atoms): 1,877 to 10,396 s each on 32 vCPUs (AMD EPYC, Intel Xeon).", "rev-vdW-DF2 relaxation in VASP, with the learned potential PET-MAD-S choosing the steps, 7 runs (21 to 49 atoms): 785 to 4,371 s each on 16 vCPUs (AMD EPYC, Intel Xeon).", "single points in VASP, in rev-vdW-DF2, optB88-vdW, BEEF-vdW, 4 runs (79 to 165 atoms): 2,754 to 8,709 s each on 32 vCPUs (AMD EPYC).", "single points in VASP, in r²SCAN+rVV10, 6 runs (21 to 165 atoms): 2,407 to 10,951 s each on 32 vCPUs (AMD EPYC, Intel Xeon).", "single points in VASP, in rev-vdW-DF2, with spin, 3 runs (79 to 165 atoms): 1,190 to 2,158 s each on 32 vCPUs (AMD EPYC).", "single points in VASP, in rev-vdW-DF2, optB88-vdW, BEEF-vdW, 4 runs (21 to 49 atoms): 1,746 to 7,541 s each on 16 vCPUs (AMD EPYC).", "search over packings with the learned potential PET-MAD-S and D3, 6 runs (31 to 79 atoms): 94 to 1,006 s each on 16 vCPUs (AMD EPYC, Intel Xeon)."]}